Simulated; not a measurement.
{"formula": "In2GeS4", "space_group": "Pnma", "property": "Bader charges", "method": {"name": "r²SCAN, with Bader's analysis of the density", "program": "our DFT code", "known_error": "In our tests on over 100 crystals, our DFT code's and VASP's mean charges of an element differed by 0.01 e in the median, and by about 0.3 e at most, in perchlorates, where our DFT code's match a calculation with all the electrons."}, "notes": ["Sites are numbered by element in the order of the structure's list, and are given only where an element's atoms differ by 0.05 e or more.", "A Bader charge is not an oxidation state: in a salt it's usually smaller, and in an alloy it also counts how the atoms share the space.", "Our own script averages the atoms' charges, and gives any maximum of the density on a bond between two like atoms of a non-metal or metalloid to those atoms."], "values": {"mean_charges_e": {"In": 1.4, "Ge": 0.91, "S": -0.93}, "charges_of_unlike_sites_e": {"In1": 1.44, "In2": 1.37, "S1": -0.87, "S2": -0.95, "S3": -0.96, "S4": -0.93}, "mean_basin_volumes_Å3": {"In": 16.5, "Ge": 19.6, "S": 26.5}}, "structure": {"cell": {"a": 12.707, "b": 3.891, "c": 12.839}, "sites": [["In", "4c", 0.0711, 0.25, 0.0955], ["In", "4c", 0.1247, 0.25, 0.6371], ["Ge", "4c", 0.3189, 0.25, 0.8662], ["S", "4c", 0.0889, 0.25, 0.4478], ["S", "4c", 0.265, 0.25, 0.1877], ["S", "4c", 0.3803, 0.25, 0.4741], ["S", "4c", 0.4673, 0.25, 0.7421]], "relaxed_in": "r²SCAN", "starting_structure": "a guess, made by putting other elements into another crystal's structure, and relaxing or resizing it with learned potentials"}, "ground_state": {"method": "r²SCAN", "program": "our DFT code", "energy_above_hull_meV_per_atom": 43, "magnetic_order": "none"}, "notes_on_the_results": {"notes": ["The remaining notes are on the crystal's structure and ground state.", "At its size, the gap in r²SCAN is typically 20 to 40% too narrow, by our tests, and can be under half the real one."]}, "run_times": {"this_property": ["Our DFT code, r²SCAN single point with Bader charges (28 atoms, 56 k-points): 15 s on 16 vCPUs (AMD EPYC)."]}}